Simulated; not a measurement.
{"formula": "Li2UAt6", "space_group": "P-31m", "property": "Bader charges", "method": {"name": "r²SCAN+rVV10, with Bader's analysis of the density", "program": "our DFT code", "known_error": "In our tests on over 100 crystals, our DFT code's and VASP's mean charges of an element differed by 0.01 e in the median, and by about 0.3 e at most, in perchlorates, where our DFT code's match a calculation with all the electrons."}, "notes": ["A Bader charge is not an oxidation state: in a salt it's usually smaller, and in an alloy it also counts how the atoms share the space.", "Our own script averages the atoms' charges, and gives any maximum of the density on a bond between two like atoms of a non-metal or metalloid to those atoms.", "The values leave out spin–orbit coupling.", "The remaining notes are on the crystal's structure and ground state.", "Nearly all the compounds of At from which the hull is built are copies of like elements' compounds, so a missing competing phase is likelier than usual.", "Spin–orbit coupling, left out unless a result names it, is strong in At. In our r²SCAN tests it raised four astatides' formation energies by 0.2 eV per At atom, lowered KAtF₄'s by as much, and narrowed the astatides' gaps by up to 0.9 eV.", "A partly filled 5f shell has several states in r²SCAN, and a calculation can end in one that is up to 0.1 eV per atom above the lowest, with another gap and another ranking of the magnetic orders.", "The ground state's moments on uranium are the spins alone, without the orbital moments that spin–orbit coupling brings. The real moments on uranium, and their order, may be quite different, or they may vanish.", "The ground state's band edges weren't searched for again with spin–orbit coupling, so its gap with that may be too wide. The ground state's two gaps alone don't show whether spin–orbit coupling has inverted the bands.", "With moments on an open 5f shell, the gap in r²SCAN+rVV10 was typically one to two thirds of HSE06's in our tests, both without spin–orbit coupling, which may narrow them.", "With spin–orbit coupling a gap in r²SCAN+rVV10 is usually too narrow, unless the bands are inverted, so it needn't be nearer the real one than the gap without.", "r²SCAN+rVV10 can choose the wrong magnetic order, or give one to a crystal that really has none."], "values": {"mean_charges_e": {"Li": 0.9, "U": 1.86, "At": -0.61}, "mean_basin_volumes_Å3": {"Li": 4.3, "U": 22.9, "At": 53.0}}, "structure": {"cell": {"a": 7.511, "c": 7.163}, "sites": [["Li", "2c", "1/3", "2/3", 0], ["U", "1a", 0, 0, 0], ["At", "6k", 0.335, 0, 0.255]], "relaxed_in": "r²SCAN+rVV10", "starting_structure": "a guess, made by putting other elements into another crystal's structure, with its cell estimated from like compounds, by learned potentials and a fit to DFT's volumes"}, "ground_state": {"method": "r²SCAN+rVV10", "program": "our DFT code", "energy_above_hull_meV_per_atom": 0, "magnetic_order": "antiferromagnetic"}, "notes_on_the_results": {"notes": ["The remaining notes are on the crystal's structure and ground state.", "The spins lie 7.2 Å or more apart and hardly couple, so they would be paramagnetic at all but the lowest temperatures."]}, "run_times": {"this_property": ["Our DFT code, r²SCAN+rVV10 single point with Bader charges (18 atoms, 96 k-points, spin-polarised): 2.2 min on 16 vCPUs (Intel Xeon)."]}}